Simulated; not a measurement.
{"property": "nucleation of a metal on a surface: a small cluster, flat against heaped", "metal": "Au", "atoms": 3, "substrate": "bare Si(100), with buckled dimers (p(2×2))", "series": ["Au clusters on bare Si(100), with buckled dimers (p(2×2)), by the number of atoms", "Clusters of 3 atoms on bare Si(100), with buckled dimers (p(2×2)), by the metal", "Clusters of 3 Au atoms, by the substrate"], "slab": "The slab was cut from the bulk crystal, with 7 atomic layers and an H-capped back. The lowest 2 layers and their H are held. Its cell has 72 atoms. The p(2×2) buckling stands in for the real face's closely related c(4×2).", "method": "Plane-wave PAW DFT, with a dipole correction, a 2×2 k-mesh shifted off Γ and 0.03 eV of Gaussian smearing, from which the energies are extrapolated to none. r²SCAN+rVV10 (cutoff 510 eV) chose the structures. PBEsol (510 eV) and rev-vdW-DF2 (510 eV) relaxed those again wherever they give a value, with no wider search. All are on r²SCAN+rVV10's lattice. In the DFT code each final energy had a search for lower electronic states with collinear spins, which doesn't try every magnetic order. There is no spin–orbit, zero-point or thermal term, and no vibrations were calculated. The free atom is in each method's lowest state, which needn't be the real atom's.", "search": "The learned potentials PET-MAD-S v1.6.0 and PET-OMat-S v1.0.0 (with D3) and a third one relaxed 390 random, grown and altered starts, and any that split or came within 4.3 Å of its periodic image was dropped. r²SCAN+rVV10 at 450 eV on a 1×1 k-mesh shifted off Γ began to relax 20 of their low structures, and went on with 8, of which 5 had the full settings. A potential also chose some of the relaxations' steps, but every structure here ends on DFT's own forces (at most 0.06 eV/Å, or 0.08 in the other relaxed methods).", "definitions": "A cluster is heaped if an atom sits on top of others, or stands over 1.2 Å above one and clearly further from the slab, so an upright one counts. Any other is called flat, and can be tilted, puckered or even three-dimensional. Either may be a saddle. One under which a bond of the slab has parted counts apart, as reacted. Reactions, alloying and defects weren't searched for. But for their difference, the energies are of the lower of flat and heaped, and a positive binding is a gain.", "known_errors": "This method missed our own marks against measurements. In r²SCAN+rVV10, dimers' binding on metals had a median error of 47% (0.09 eV; always guessing the measured median gives 34%), too strong in 6 of 14, with the right sign in 10 of 11 changes over 0.1 eV. Lone atoms' binding, nearly all on metals, had a median error of 26% (0.53 eV; always guessing the measured median gives 15%), too strong in 21 of 26, with the right sign in 48 of 62 changes over 0.1 eV. Whether the flat cluster of six is the lower gave the observed wetting in 50 of 59 pairs, and wrongly said 'wets' in 9 and 'does not wet' in 0, while guessing that metals alone are wetted gets 50. No nitride, silica or passivated face was among these. A search of twice the effort from another seed, on 25 random pairs of this sort, ended over 0.1 eV lower for 8 of 129 structures and as much higher for 1 (by at most 1.2 eV, or 11% of that one's binding against free atoms). It found 6 forms that the first hadn't, and missed 3. With a denser mesh (and a metal one layer thicker) or a wider sheet, the binding per atom of 12 clusters of four against free atoms moved by at most 0.09 eV (2%). Heaped less flat moved by at most 0.11 eV (10% of its mean size), but for one case whose new search missed the lowest heap, by 2.0 eV.", "doubts": ["Some of these results are doubtful; see the notes after them."], "energies_eV": {"heaped less flat, for the whole cluster (positive if flat is lower)": {"r²SCAN+rVV10": 1.42, "PBEsol": 0.94, "rev-vdW-DF2": 1.05}, "binding per atom, against lone adatoms": {"r²SCAN+rVV10": 0.01, "PBEsol": 0.01, "rev-vdW-DF2": -0.02}, "binding of the last atom, against a lone adatom": {"r²SCAN+rVV10": -0.09, "PBEsol": -0.08, "rev-vdW-DF2": -0.17}, "energy per atom over the bulk metal": {"r²SCAN+rVV10": 0.06, "PBEsol": 0.13, "rev-vdW-DF2": 0.06}, "binding per atom, against free atoms": {"r²SCAN+rVV10": 3.76, "PBEsol": 3.6, "rev-vdW-DF2": 3.31}}, "agreement_on_the_sign": {"heaped less flat, for the whole cluster (positive if flat is lower)": "all 3 methods agree", "binding per atom, against lone adatoms": "too close to tell, as a value is within 0.04 eV of zero"}, "reacted_over_the_lowest_intact_in_r²SCAN+rVV10_eV": -0.07, "structures_in_r²SCAN+rVV10": {"surface_cell_ang": [[10.87, 0.0], [0.0, 10.87]], "flat": {"shape": "planar", "raised_atoms": 0, "distances_between_neighbours_ang": [2.72, 2.73, 3.42], "each_atom's_nearest_in_the_slab_ang": ["Si 2.41, Si 2.61", "Si 2.36, Si 2.56", "Si 2.31"], "heights_over_the_clean_slab's_highest_atom_but_H_ang": [0.75, 1.21, 1.06], "largest_move_of_a_slab_atom_but_H_ang": 0.81, "bader_charge_e": -1.45, "atoms'_Hirshfeld_moments_muB": [0.0, 0.0, 0.0], "moment_of_the_cell_muB": 1.0, "highest_filled_and_lowest_empty_level_on_the_mesh_from_the_vacuum_eV": [-5.27, -4.68], "binding_within_the_cluster_lifted_off_and_frozen_eV": 3.59, "binding_of_that_frozen_cluster_to_the_slab_eV": 7.69, "distance_to_its_periodic_image_ang": 8.2, "atoms_from_its_middle_ang": ["Au -0.95 -1.57 -0.26", "Au -0.85 1.12 0.20", "Au 1.79 0.45 0.06"], "nearest_slab_atoms_ang": ["Si 3.31 -0.64 -1.29", "Si -0.21 2.85 -1.27", "Si 0.55 -3.21 -1.22", "Si -2.70 0.09 -1.23", "Si -1.19 1.19 -2.68"]}, "heaped": {"shape": "planar", "raised_atoms": 1, "distances_between_neighbours_ang": [2.6, 2.63, 2.91], "each_atom's_nearest_in_the_slab_ang": ["Si 4.25", "Si 2.28", "Si 2.38, Si 2.45"], "heights_over_the_clean_slab's_highest_atom_but_H_ang": [3.4, 1.79, 1.58], "largest_move_of_a_slab_atom_but_H_ang": 0.46, "bader_charge_e": -1.18, "atoms'_Hirshfeld_moments_muB": [0.0, 0.0, 0.0], "moment_of_the_cell_muB": 1.0, "highest_filled_and_lowest_empty_level_on_the_mesh_from_the_vacuum_eV": [-5.0, -4.58], "binding_within_the_cluster_lifted_off_and_frozen_eV": 3.94, "binding_of_that_frozen_cluster_to_the_slab_eV": 5.93, "distance_to_its_periodic_image_ang": 8.1, "atoms_from_its_middle_ang": ["Au 0.11 -0.88 1.14", "Au 1.36 0.77 -0.47", "Au -1.47 0.11 -0.68"], "nearest_slab_atoms_ang": ["Si 1.71 1.91 -2.41", "Si -2.67 0.92 -2.56", "Si -1.06 -0.73 -2.94"]}, "reacted": {"shape": "planar", "distances_between_neighbours_ang": [2.8, 2.89], "each_atom's_nearest_in_the_slab_ang": ["Si 2.32, Si 2.36", "Si 2.41, Si 2.42", "Si 2.36, Si 2.62"], "heights_over_the_clean_slab's_highest_atom_but_H_ang": [1.13, 0.87, 1.28], "slab_bonds_parted": {"Si–Si": 1}, "largest_move_of_a_slab_atom_but_H_ang": 1.23, "bader_charge_e": -1.8, "atoms'_Hirshfeld_moments_muB": [0.0, 0.0, 0.0], "moment_of_the_cell_muB": 1.0, "highest_filled_and_lowest_empty_level_on_the_mesh_from_the_vacuum_eV": [-5.06, -4.56], "distance_to_its_periodic_image_ang": 8.0, "atoms_from_its_middle_ang": ["Au -1.94 0.97 0.03", "Au 0.99 -1.87 -0.22", "Au 0.95 0.90 0.19"], "nearest_slab_atoms_ang": ["Si -3.57 2.26 -1.00", "Si -0.68 -0.49 -1.32", "Si 1.43 2.65 -1.32", "Si 2.30 -3.59 -1.28", "Si 0.52 0.96 -2.73", "Si 3.29 -1.93 -2.65"]}}, "lone_adatom": {"binding_against_the_free_atom_eV": {"r²SCAN+rVV10": 3.75, "PBEsol": 3.59, "rev-vdW-DF2": 3.33}, "in_r²SCAN+rVV10": {"each_atom's_nearest_in_the_slab_ang": ["Si 2.40, Si 2.44"], "heights_over_the_clean_slab's_highest_atom_but_H_ang": [0.76], "largest_move_of_a_slab_atom_but_H_ang": 0.86, "bader_charge_e": -0.5, "atoms'_Hirshfeld_moments_muB": [0.0], "moment_of_the_cell_muB": 1.0, "highest_filled_and_lowest_empty_level_on_the_mesh_from_the_vacuum_eV": [-5.2, -4.73]}}, "free_atom's_unpaired_electrons": {"r²SCAN+rVV10": 1.0, "PBEsol": 1.0, "rev-vdW-DF2": 1.0, "HSE06+D3(BJ)": 1.0}, "bulk_metal_cohesive_energy_eV": {"r²SCAN+rVV10": 3.82, "PBEsol": 3.73, "rev-vdW-DF2": 3.37}, "clean_slab_in_r²SCAN+rVV10": {"band_edges_from_the_vacuum_on_a_2x2_mesh_through_Gamma_eV": [-5.36, -4.98]}, "other_runs": "Those of the lone adatom, the clean slab and the other references are in this pair's record of two atoms, and each smaller cluster's in its own.", "notes_on_the_results": {"doubts": ["Under the lone adatom, a slab atom over 4.5 Å away moved by 0.5 Å, so its energy may include a change of the surface itself.", "Under the flat cluster of 2, a slab atom over 4.5 Å away moved by 0.8 Å, so its energy may include a change of the surface itself.", "Under the flat cluster, a slab atom over 4.5 Å away moved by 0.5 Å, so its energy may include a change of the surface itself.", "With 3 Au a reacted structure lies lower in r²SCAN+rVV10, so the intact ones that the energies use are only metastable.", "The program questioned the state or energy of the lone adatom in HSE06+D3(BJ) (dispersion_reference_change), the heaped cluster of 2 in HSE06+D3(BJ) (dispersion_reference_change) and the clean slab in HSE06+D3(BJ) (dispersion_reference_change)."]}, "run_times": ["relaxations with a learned potential, and not DFT, 4 runs (75 atoms): 1 to 14 s each on one shared H100.", "search for a cluster's structures on the learned potential PET-MAD-S v1.6.0 (75 atoms): 393 s on 8 vCPUs (AMD EPYC).", "search for a cluster's structures on the learned potential PET-OMat-S v1.0.0 (75 atoms): 370 s on 8 vCPUs (AMD EPYC).", "r²SCAN+rVV10 points of a first look at a cluster, in the DFT code, 10 runs (75 atoms): 84 to 194 s each on 8 vCPUs (AMD EPYC, AMD EPYC 9755, Intel Xeon).", "r²SCAN+rVV10 points of a first look at a cluster (first steps chosen on PET-MAD-S v1.6.0, corrected to them), in the DFT code, 4 runs (75 atoms): 134 to 234 s each on 8 vCPUs (AMD EPYC, Intel Xeon).", "r²SCAN+rVV10 points of a first look at a cluster (first steps chosen on PET-OMat-S v1.0.0, corrected to them), in the DFT code, 6 runs (75 atoms): 93 to 208 s each on 8 vCPUs (AMD EPYC, AMD EPYC 9755, Intel Xeon).", "r²SCAN+rVV10 points that relax a cluster (first steps chosen on PET-MAD-S v1.6.0, corrected to them), in the DFT code, 3 runs (75 atoms): 188 to 396 s each on 8 vCPUs (AMD EPYC, Intel Xeon).", "r²SCAN+rVV10 points that relax a cluster (first steps chosen on PET-OMat-S v1.0.0, corrected to them), in the DFT code, 2 runs (75 atoms): 357 to 821 s each on 8 vCPUs (Intel Xeon).", "r²SCAN+rVV10 points that relax a cluster, in the DFT code, 2 runs (75 atoms): 45 to 52 s each on 8 vCPUs (AMD EPYC 9755).", "r²SCAN+rVV10 points that relax a cluster, with the search for lower states (first steps chosen on PET-OMat-S v1.0.0, corrected to them), in the DFT code (75 atoms): 581 s on 16 vCPUs (AMD EPYC 9755).", "r²SCAN+rVV10 points that relax a cluster, with the search for lower states (first steps chosen on PET-MAD-S v1.6.0, corrected to them), in the DFT code, 2 runs (75 atoms): 314 to 873 s each on 16 vCPUs (Intel Xeon).", "r²SCAN+rVV10 points that relax a cluster, with the search for lower states, in the DFT code, 2 runs (75 atoms): 145 to 248 s each on 16 vCPUs (AMD EPYC, AMD EPYC 9755).", "PBEsol points that relax a cluster, with the search for lower states (first steps chosen on PET-OMat-S v1.0.0, corrected to them), in the DFT code (75 atoms): 165 s on 16 vCPUs (AMD EPYC).", "rev-vdW-DF2 points that relax a cluster, with the search for lower states (first steps chosen on PET-OMat-S v1.0.0, corrected to them), in the DFT code (75 atoms): 204 s on 16 vCPUs (AMD EPYC).", "r²SCAN+rVV10 single points of a cluster lifted off its slab, with the search for lower states, in the DFT code, 2 runs (3 atoms): 80 to 87 s each on 8 vCPUs (AMD EPYC 9755).", "PBEsol points that relax a cluster, with the search for lower states, in the DFT code (75 atoms): 228 s on 16 vCPUs (AMD EPYC).", "rev-vdW-DF2 points that relax a cluster, with the search for lower states, in the DFT code (75 atoms): 120 s on 16 vCPUs (AMD EPYC)."]}